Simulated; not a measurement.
{"material": "Fm-3m KI(100) on Fd-3m C(100)", "family": "junctions of semiconductors and insulators", "design": {"substrate": "C", "film": "KI", "fit": 1}, "method": "One abrupt interface between two stoichiometric slabs in vacuum, at 0 K, with the film strained to the substrate. Indices are on the axes of each space group's standard setting. Each crystal was relaxed beforehand in r²SCAN+rVV10 in VASP. The learned potential PET-MAD ranked its faces and endings, and with D3 chose the arrangement, and but for magnetic metals and some other magnets set the film's thinning and inner displacements and each slab's far face, which DFT holds as they are. r²SCAN+rVV10 in our DFT code (PAW, 480 eV, dipole correction) relaxed up to 6 Å on each side of the interface, and the same atoms of each slab alone, for up to three pairs of endings. The values are those of the pair with the highest work of separation less the cost of its two cuts, which is the potential's less what the bare slabs gain in DFT. Band edges are those of the unstrained bulk crystals in HSE06, plus any spin–orbit shift from r²SCAN in VASP, lined up by the atoms' potentials in each slab's middle, and followed to the interface along any field there.", "check_against_measurements": {"summary": "The valence offsets were compared with published measurements on 103 pairs, whatever face was measured, and the conduction offsets on 40, many of them derived from measured gaps. They were 0.91 and 0.93 eV off (root mean square). Half of the valence offsets were within 0.38 eV, but 19 missed by over 1 eV, and the worst by 3.9 eV. Sorted afterwards, those with a face that is said to be made neutral by a partly filled plane, or with a warning of a field, did no better than predicting no change, and those with a gap of over 6 eV were about 1.2 eV off. The work and the dipole are unchecked. About a fifth of the library was added after this comparison: most of its magnets, ordered alloys and semimetals, every crystal of over 24 atoms, and those with Pr, Nd or a noble gas.", "properties": {"valence offset": {"bar": "missed, with a mean error in a change of 0.92 eV, against a bar of 0.35 and 1.76 for predicting no change", "least_change_taken_as_resolved": "0.95 eV"}, "conduction offset": {"bar": "missed, with a mean error in a change of 0.70 eV, against a bar of 0.35 and 1.42 for predicting no change", "least_change_taken_as_resolved": "0.95 eV"}}}, "known_limit": "Our DFT code often warns that a k-mesh, which is shifted off Γ, lacks the crystal's symmetry. For 107 bulk crystals with that warning, the HSE06 gaps were within 0.1 eV of VASP's. Its effect on the slabs is untested.", "warnings": ["Nothing tests how far the two crystals would react in time, or whether this interface could be grown. Other faces, endings or oxygen contents can give very different values."], "caution": "Some of these results are doubtful; see the notes after them.", "substrate": {"formula": "C", "space_group": "Fd-3m", "lattice_lengths_A": [3.559, 3.559, 3.559], "face": "(100)", "cells_in_the_ending": 1, "outer_planes_before_relaxing": "C, C at 0.9 Å, C at 1.8 Å, C at 2.7 Å", "hse06_gap_eV": 5.3, "r2scan_rvv10_gap_without_spin_orbit_coupling_eV": 4.34, "spin_orbit_coupling_included": false, "bare_ionisation_energy_eV": 6.67, "bare_electron_affinity_eV": 1.37}, "film": {"formula": "KI", "space_group": "Fm-3m", "lattice_lengths_A": [7.013, 7.013, 7.013], "face": "(100)", "cells_in_the_ending": 1, "outer_planes_before_relaxing": "KI, KI at 3.5 Å", "on_the_relaxed_bare_face": "each element's outermost atom lies at a depth of 0.0 Å for I and 0.1 Å for K", "note": "The lattice lengths are the unstrained crystal's, and the bare levels the strained film's.", "hse06_gap_eV": 4.71, "r2scan_rvv10_gap_without_spin_orbit_coupling_eV": 4.57, "spin_orbit_coupling_included": true, "bare_ionisation_energy_eV": 5.95, "bare_electron_affinity_eV": 1.24}, "fit": "1 cell of KI(100) on 4 of C(100), with [01-1] along [011], in 25.3 Å² and 84 atoms; the film is strained by +1.5% and +1.5% in the plane and −0.1% along its normal", "values": {"valence_offset_eV": 0.1, "conduction_offset_eV": -0.49, "work_of_separation_J_per_m2": 0.36, "shortest_distance_across_A": 3.32, "interface_dipole_eV": -0.62, "alignment": "between types I and II, as the two valence edges are nearly level"}, "standard_errors": {}, "definitions": {"valence_offset_eV": "The film's valence edge less the substrate's.", "conduction_offset_eV": "The film's conduction edge less the substrate's.", "work_of_separation_J_per_m2": "The energy to part the interface into two relaxed slabs, with the film still strained.", "shortest_distance_across_A": "The shortest distance between an atom of the substrate and one of the film.", "interface_dipole_eV": "How far joining raises the film's levels against the substrate's, from where a common vacuum level puts them."}, "search": ["the learned potential PET-MAD, with D3's dispersion, relaxed 32 placings, and has a work of separation of 0.28 J/m² for this one", "C ends, before relaxing and in one cell of its face, in C, C at 0.9 Å, C at 1.8 Å, C at 2.7 Å", "KI ends, before relaxing and in one cell of its face, in KI, KI at 3.5 Å", "the far face of C, away from the interface, is capped with hydrogen, which the count of atoms includes"], "other_endings": [], "bonding": "shortest distance across 3.32 Å (K–C, the film's atom first); contacts within 1.17 times their covalent radii and 0.7 Å of both atoms' shortest: none", "structure": {"cell_A": [[5.033, 0.0, 0.0], [0.0, 5.033, 0.0], [0.0, 0.0, 48.0]], "symbols": "C C C C C C C C C C C C C C C C H H C C C C C C C C C C C C C C C C H H C C C C C C C C C C C C C C C C H H C C C C C C C C C C C C C C C C H H K I K I K I K I K I K I", "substrate_atoms": 72, "positions_from_the_learned_potential_A": [[0.15, 1.26, 7.63], [5.03, 0.0, 8.46], [1.26, 0.0, 9.36], [1.26, 1.26, 10.24], [5.03, 1.26, 11.13], [0.0, 0.0, 12.02], [1.26, 0.0, 12.91], [1.26, 1.26, 13.8], [0.0, 1.26, 14.69], [0.0, 0.0, 15.58], [1.26, 0.0, 16.47], [1.27, 1.26, 17.35], [5.03, 1.26, 18.18], [5.03, 0.0, 19.01], [1.17, 5.03, 20.05], [0.69, 1.26, 20.73], [4.79, 1.26, 6.61], [1.15, 1.26, 7.38], [0.15, 3.78, 7.63], [5.03, 2.52, 8.46], [1.26, 2.52, 9.36], [1.26, 3.77, 10.24], [5.03, 3.77, 11.13], [0.0, 2.52, 12.02], [1.26, 2.52, 12.91], [1.26, 3.77, 13.8], [0.0, 3.77, 14.69], [0.0, 2.52, 15.58], [1.26, 2.52, 16.47], [1.27, 3.77, 17.35], [5.03, 3.78, 18.18], [5.03, 2.52, 19.01], [1.17, 2.52, 20.05], [0.69, 3.77, 20.72], [4.79, 3.78, 6.61], [1.15, 3.77, 7.38], [2.66, 1.26, 7.63], [2.51, 0.0, 8.46], [3.77, 0.0, 9.36], [3.78, 1.26, 10.24], [2.52, 1.26, 11.13], [2.52, 0.0, 12.02], [3.77, 0.0, 12.91], [3.77, 1.26, 13.8], [2.52, 1.26, 14.69], [2.52, 0.0, 15.58], [3.77, 0.0, 16.47], [3.76, 1.26, 17.35], [2.52, 1.26, 18.31], [2.51, 0.0, 19.25], [3.86, 5.03, 20.06], [4.34, 1.26, 20.72], [2.27, 1.26, 6.61], [3.67, 1.26, 7.38], [2.66, 3.78, 7.63], [2.51, 2.52, 8.46], [3.77, 2.52, 9.36], [3.78, 3.77, 10.24], [2.52, 3.77, 11.13], [2.52, 2.52, 12.02], [3.77, 2.52, 12.91], [3.77, 3.77, 13.8], [2.52, 3.77, 14.69], [2.52, 2.52, 15.58], [3.77, 2.52, 16.47], [3.76, 3.78, 17.35], [2.52, 3.77, 18.31], [2.51, 2.52, 19.24], [3.86, 2.52, 20.05], [4.34, 3.77, 20.72], [2.27, 3.78, 6.61], [3.67, 3.77, 7.38], [2.75, 4.75, 41.35], [0.23, 2.23, 41.39], [0.24, 2.24, 37.89], [2.74, 4.75, 37.87], [2.74, 4.75, 34.38], [0.23, 2.23, 34.38], [0.23, 2.23, 30.87], [2.74, 4.75, 30.87], [2.75, 4.76, 27.36], [0.23, 2.25, 27.39], [0.24, 2.27, 23.83], [2.75, 4.78, 23.96]], "relaxed_positions_A": [[0.15, 1.26, 7.63], [5.03, 0.0, 8.46], [1.26, 0.0, 9.36], [1.26, 1.26, 10.24], [5.03, 1.26, 11.13], [0.0, 0.0, 12.02], [1.26, 0.0, 12.91], [1.26, 1.26, 13.8], [0.0, 1.26, 14.69], [0.0, 0.0, 15.58], [1.26, 0.0, 16.47], [1.27, 1.26, 17.36], [5.03, 1.26, 18.18], [5.03, -0.0, 19.01], [1.17, 5.03, 20.07], [0.69, 1.26, 20.75], [4.79, 1.26, 6.61], [1.15, 1.26, 7.38], [0.15, 3.78, 7.63], [5.03, 2.52, 8.46], [1.26, 2.52, 9.36], [1.26, 3.77, 10.24], [5.03, 3.77, 11.13], [0.0, 2.52, 12.02], [1.26, 2.52, 12.91], [1.26, 3.77, 13.8], [0.0, 3.77, 14.69], [0.0, 2.52, 15.58], [1.26, 2.52, 16.47], [1.27, 3.77, 17.36], [5.03, 3.77, 18.18], [5.03, 2.52, 19.01], [1.17, 2.52, 20.07], [0.69, 3.77, 20.75], [4.79, 3.78, 6.61], [1.15, 3.77, 7.38], [2.66, 1.26, 7.63], [2.51, 0.0, 8.46], [3.77, 0.0, 9.36], [3.78, 1.26, 10.24], [2.52, 1.26, 11.13], [2.52, 0.0, 12.02], [3.77, 0.0, 12.91], [3.77, 1.26, 13.8], [2.52, 1.26, 14.69], [2.52, 0.0, 15.58], [3.77, 0.0, 16.47], [3.76, 1.26, 17.36], [2.52, 1.26, 18.32], [2.52, 0.0, 19.27], [3.87, 5.03, 20.07], [4.34, 1.26, 20.75], [2.27, 1.26, 6.61], [3.67, 1.26, 7.38], [2.66, 3.78, 7.63], [2.51, 2.52, 8.46], [3.77, 2.52, 9.36], [3.78, 3.77, 10.24], [2.52, 3.77, 11.13], [2.52, 2.52, 12.02], [3.77, 2.52, 12.91], [3.77, 3.77, 13.8], [2.52, 3.77, 14.69], [2.52, 2.52, 15.58], [3.77, 2.52, 16.47], [3.76, 3.77, 17.36], [2.52, 3.78, 18.32], [2.52, 2.52, 19.27], [3.87, 2.52, 20.07], [4.34, 3.78, 20.75], [2.27, 3.78, 6.61], [3.67, 3.77, 7.38], [2.68, 4.83, 41.21], [0.16, 2.31, 41.24], [0.17, 2.32, 37.74], [2.67, 4.83, 37.73], [2.67, 4.83, 34.23], [0.16, 2.31, 34.23], [0.16, 2.31, 30.73], [2.67, 4.83, 30.73], [2.63, 4.86, 27.22], [0.12, 2.35, 27.24], [0.05, 2.42, 23.79], [2.55, 4.93, 23.7]], "largest_force_eV_per_A": 0.079}, "notes_on_the_results": {"warnings": ["Alone, the slab of C has states deep in its gap, as a face that isn't fully reconstructed does. Its bare levels, the dipole and the work may therefore be far from a real surface's, and so may the line-up where the crystals hardly bond."]}, "run_times": ["structure search with the learned potential PET-MAD and D3 (84 atoms): 272 s on 16 vCPUs (AMD EPYC).", "r²SCAN+rVV10 potentials and edges of a bulk crystal in our DFT code, 2 runs (2 atoms): 4 to 7 s each on 16 vCPUs (AMD EPYC).", "HSE06 band edges of a bulk crystal in our DFT code, 2 runs (2 atoms): 4 to 7 s each on 16 vCPUs (AMD EPYC).", "r²SCAN+rVV10 relaxation of a slab in our DFT code, 3 runs (12 to 84 atoms): 9 to 243 s each on 16 vCPUs (AMD EPYC).", "r²SCAN+rVV10 single point of a slab in our DFT code, 3 runs (12 to 84 atoms): 7 to 39 s each on 16 vCPUs (AMD EPYC)."]}